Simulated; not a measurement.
{"material": "R-3m LiCoO₂(0001) on Fm-3m Mg₂Sn(111)", "family": "junctions of semiconductors and insulators", "design": {"substrate": "Mg2Sn", "film": "LiCoO2", "fit": 1}, "method": "One abrupt interface between two stoichiometric slabs in vacuum, at 0 K, with the film strained to the substrate. Indices are on the axes of each space group's standard setting. Each crystal was relaxed beforehand in r²SCAN+rVV10 in VASP. The learned potential PET-MAD ranked its faces and endings, and with D3 chose the arrangement, and but for magnetic metals and some other magnets set the film's thinning and inner displacements and each slab's far face, which DFT holds as they are. r²SCAN+rVV10 in our DFT code (PAW, 480 eV, dipole correction) relaxed up to 6 Å on each side of the interface, and the same atoms of each slab alone, for up to three pairs of endings. The values are those of the pair with the highest work of separation less the cost of its two cuts, which is the potential's less what the bare slabs gain in DFT. Band edges are those of the unstrained bulk crystals in HSE06, plus any spin–orbit shift from r²SCAN in VASP, lined up by the atoms' potentials in each slab's middle, and followed to the interface along any field there.", "check_against_measurements": {"summary": "The valence offsets were compared with published measurements on 103 pairs, whatever face was measured, and the conduction offsets on 40, many of them derived from measured gaps. They were 0.91 and 0.93 eV off (root mean square). Half of the valence offsets were within 0.38 eV, but 19 missed by over 1 eV, and the worst by 3.9 eV. Sorted afterwards, those with a face that is said to be made neutral by a partly filled plane, or with a warning of a field, did no better than predicting no change, and those with a gap of over 6 eV were about 1.2 eV off. The work and the dipole are unchecked. About a fifth of the library was added after this comparison: most of its magnets, ordered alloys and semimetals, every crystal of over 24 atoms, and those with Pr, Nd or a noble gas.", "properties": {"valence offset": {"bar": "missed, with a mean error in a change of 0.92 eV, against a bar of 0.35 and 1.76 for predicting no change", "least_change_taken_as_resolved": "0.95 eV"}, "conduction offset": {"bar": "missed, with a mean error in a change of 0.70 eV, against a bar of 0.35 and 1.42 for predicting no change", "least_change_taken_as_resolved": "0.95 eV"}}}, "known_limit": "Our DFT code often warns that a k-mesh, which is shifted off Γ, lacks the crystal's symmetry. For 107 bulk crystals with that warning, the HSE06 gaps were within 0.1 eV of VASP's. Its effect on the slabs is untested.", "warnings": ["LiCoO₂ is taken to have no magnetic order, and so has no spin here, whether or not r²SCAN would give it a moment.", "Nothing tests how far the two crystals would react in time, or whether this interface could be grown. Other faces, endings or oxygen contents can give very different values."], "caution": "Some of these results are doubtful; see the notes after them.", "substrate": {"formula": "Mg2Sn", "space_group": "Fm-3m", "lattice_lengths_A": [6.737, 6.737, 6.737], "face": "(111)", "cells_in_the_ending": 1, "outer_planes_before_relaxing": "Mg, Sn at 1.0 Å, Mg at 1.9 Å", "on_the_relaxed_bare_face": "each element's outermost atom lies at a depth of 0.0 Å for Mg and 0.6 Å for Sn", "hse06_gap_eV": 0.04, "r2scan_rvv10_gap_without_spin_orbit_coupling_eV": 0.2, "spin_orbit_coupling_included": true, "bare_ionisation_energy_eV": 3.22, "bare_electron_affinity_eV": 3.17}, "film": {"formula": "LiCoO2", "space_group": "R-3m", "lattice_lengths_A": [2.803, 2.803, 13.86], "face": "(0001)", "cells_in_the_ending": 2, "outer_planes_before_relaxing": "Li, O₂ at 1.3 Å, Co₂ at 2.3 Å", "on_the_relaxed_bare_face": "each element's outermost atom lies at a depth of 0.0 Å for Li, 0.9 Å for O and 1.9 Å for Co", "note": "The lattice lengths are the unstrained crystal's, and the bare levels the strained film's.", "hse06_gap_eV": 4.25, "r2scan_rvv10_gap_without_spin_orbit_coupling_eV": 1.92, "spin_orbit_coupling_included": false, "bare_ionisation_energy_eV": 3.88, "bare_electron_affinity_eV": -0.38}, "fit": "6 cells of LiCoO₂(0001) on 2 of Mg₂Sn(111), with [1-100] along [10-1], in 39.3 Å² and 132 atoms; the film is strained by −1.9% and −1.9% in the plane and +1.2% along its normal", "values": {"valence_offset_eV": -3.91, "conduction_offset_eV": 0.3, "work_of_separation_J_per_m2": 1.12, "shortest_distance_across_A": 2.03, "interface_dipole_eV": -3.25, "alignment": "straddling (type I), with the lower conduction edge in Mg₂Sn and the higher valence edge in Mg₂Sn"}, "standard_errors": {"valence_offset_eV": 0.2, "conduction_offset_eV": 0.2, "interface_dipole_eV": 0.2}, "definitions": {"valence_offset_eV": "The film's valence edge less the substrate's.", "conduction_offset_eV": "The film's conduction edge less the substrate's.", "work_of_separation_J_per_m2": "The energy to part the interface into two relaxed slabs, with the film still strained.", "shortest_distance_across_A": "The shortest distance between an atom of the substrate and one of the film.", "interface_dipole_eV": "How far joining raises the film's levels against the substrate's, from where a common vacuum level puts them.", "standard_errors": "Rough allowances for tied endings, a field in a slab, charge in r²SCAN's bands or a semimetal's gap on the k-mesh. They aren't statistical, and leave out the method's own error."}, "search": ["the learned potential PET-MAD, with D3's dispersion, relaxed 32 placings, and has a work of separation of 1.54 J/m² for this one", "Mg₂Sn ends, before relaxing and in one cell of its face, in Mg, Sn at 1.0 Å, Mg at 1.9 Å", "LiCoO₂(0001) is made neutral by a partly filled outer plane, and ends, before relaxing and in 2 cells of its face, in Li, O₂ at 1.3 Å, Co₂ at 2.3 Å"], "other_endings": [], "bonding": "shortest distance across 2.03 Å (O–Mg, the film's atom first); contacts within 1.17 times their covalent radii and 0.7 Å of both atoms' shortest: O–Mg 12.7 per nm² at 2.03–2.28 Å, Li–Sn 7.6 per nm² at 2.59–2.90 Å, Li–Mg 7.6 per nm² at 2.65–2.72 Å", "structure": {"cell_A": [[4.764, 0.0, 0.0], [0.0, 8.252, 0.0], [0.0, 0.0, 53.76]], "symbols": "Mg Sn Mg Mg Sn Mg Mg Sn Mg Mg Sn Mg Mg Sn Mg Mg Sn Mg Mg Sn Mg Mg Sn Mg Mg Sn Mg Mg Sn Mg Mg Sn Mg Mg Sn Mg Li O O Co Co O O Li Li O O Co Co O O Li Li O O Co Co O O Li Li O O Co Co O O Li Li O O Co Co O O Li Li O O Co Co O O Li Li O O Co Co O O Li Li O O Co Co O O Li Li O O Co Co O O Li Li O O Co Co O O Li Li O O Co Co O O Li Li O O Co Co O O Li", "substrate_atoms": 36, "positions_from_the_learned_potential_A": [[0.0, 8.25, 6.61], [2.38, 1.37, 7.26], [0.0, 2.75, 8.35], [2.39, 1.37, 10.23], [0.0, 2.75, 11.24], [0.0, 0.0, 12.21], [0.0, 2.75, 14.15], [0.0, 0.0, 15.12], [2.38, 1.38, 16.1], [0.0, 0.0, 18.04], [2.38, 1.38, 19.01], [0.0, 2.75, 19.99], [2.38, 1.38, 21.93], [0.0, 2.75, 22.9], [0.04, 8.24, 24.0], [4.68, 2.74, 25.84], [0.14, 0.01, 26.88], [1.03, 2.57, 28.71], [2.38, 4.13, 6.61], [4.76, 5.5, 7.26], [2.38, 6.87, 8.35], [0.0, 5.5, 10.23], [2.38, 6.88, 11.24], [2.38, 4.13, 12.21], [2.38, 6.88, 14.15], [2.38, 4.13, 15.12], [4.76, 5.5, 16.1], [2.38, 4.13, 18.04], [0.0, 5.5, 19.01], [2.38, 6.88, 19.99], [0.0, 5.5, 21.93], [2.38, 6.88, 22.9], [2.35, 4.14, 23.87], [2.5, 6.97, 25.9], [2.31, 4.15, 26.68], [0.98, 5.79, 28.61], [4.26, 2.75, 47.15], [1.03, 2.75, 46.2], [3.44, 4.12, 46.26], [2.62, 2.75, 45.22], [0.25, 4.13, 45.18], [4.2, 2.75, 44.15], [1.85, 4.13, 44.17], [3.43, 4.12, 42.86], [1.04, 2.75, 42.85], [0.25, 4.13, 41.55], [2.63, 2.75, 41.55], [1.84, 4.13, 40.5], [4.22, 2.75, 40.5], [3.42, 4.13, 39.46], [1.04, 2.75, 39.46], [2.63, 2.75, 38.17], [0.25, 4.13, 38.17], [4.22, 2.75, 36.87], [1.83, 4.13, 36.87], [1.04, 2.75, 35.83], [3.42, 4.13, 35.83], [2.63, 2.75, 34.79], [0.25, 4.13, 34.79], [1.84, 4.13, 33.53], [4.21, 2.76, 33.53], [3.45, 4.13, 32.17], [1.05, 2.76, 32.17], [0.26, 4.13, 31.15], [2.64, 2.75, 31.16], [1.81, 4.12, 30.05], [4.25, 2.74, 30.02], [3.41, 4.13, 29.05], [4.26, 5.5, 47.15], [1.03, 5.5, 46.2], [3.44, 6.87, 46.26], [2.62, 5.5, 45.22], [0.25, 6.88, 45.18], [4.2, 5.5, 44.15], [1.85, 6.88, 44.17], [3.43, 6.88, 42.86], [1.04, 5.5, 42.85], [0.25, 6.88, 41.55], [2.63, 5.5, 41.55], [1.84, 6.88, 40.5], [4.22, 5.5, 40.5], [3.42, 6.88, 39.46], [1.04, 5.5, 39.46], [2.63, 5.5, 38.17], [0.25, 6.88, 38.17], [4.22, 5.5, 36.87], [1.83, 6.88, 36.87], [1.04, 5.5, 35.83], [3.42, 6.88, 35.83], [2.63, 5.5, 34.79], [0.25, 6.88, 34.79], [1.83, 6.88, 33.53], [4.21, 5.49, 33.53], [3.42, 6.87, 32.17], [1.06, 5.49, 32.16], [0.25, 6.89, 31.16], [2.64, 5.5, 31.15], [1.84, 6.85, 30.08], [4.25, 5.52, 30.0], [3.38, 7.04, 28.99], [4.26, 0.0, 47.15], [1.03, 0.0, 46.2], [3.44, 1.37, 46.26], [2.62, 8.25, 45.22], [0.25, 1.37, 45.18], [4.2, 0.0, 44.15], [1.85, 1.38, 44.17], [3.43, 1.37, 42.86], [1.04, 8.25, 42.85], [0.25, 1.37, 41.55], [2.63, 8.25, 41.55], [1.84, 1.37, 40.5], [4.22, 8.25, 40.5], [3.42, 1.38, 39.46], [1.04, 0.0, 39.46], [2.63, 8.25, 38.17], [0.25, 1.37, 38.17], [4.22, 8.25, 36.87], [1.83, 1.37, 36.87], [1.04, 8.25, 35.83], [3.42, 1.37, 35.83], [2.63, 0.0, 34.79], [0.25, 1.38, 34.79], [1.83, 1.37, 33.53], [4.22, 0.0, 33.53], [3.42, 1.38, 32.18], [1.02, 0.0, 32.2], [0.25, 1.37, 31.16], [2.62, 8.25, 31.17], [1.85, 1.4, 30.09], [4.19, 0.0, 30.16], [3.42, 1.24, 28.96]], "relaxed_positions_A": [[0.0, 8.25, 6.61], [2.38, 1.37, 7.26], [0.0, 2.75, 8.35], [2.39, 1.37, 10.23], [0.0, 2.75, 11.24], [0.0, 0.0, 12.21], [0.0, 2.75, 14.15], [0.0, 0.0, 15.12], [2.38, 1.38, 16.1], [0.0, 0.0, 18.04], [2.38, 1.38, 19.01], [0.0, 2.75, 19.99], [2.38, 1.38, 21.93], [0.0, 2.75, 22.9], [0.05, 8.24, 23.97], [4.68, 2.72, 25.81], [0.2, 0.04, 26.91], [0.99, 2.52, 28.65], [2.38, 4.13, 6.61], [4.76, 5.5, 7.26], [2.38, 6.87, 8.35], [0.0, 5.5, 10.23], [2.38, 6.88, 11.24], [2.38, 4.13, 12.21], [2.38, 6.88, 14.15], [2.38, 4.13, 15.12], [4.76, 5.5, 16.1], [2.38, 4.13, 18.04], [0.0, 5.5, 19.01], [2.38, 6.88, 19.99], [0.0, 5.5, 21.93], [2.38, 6.88, 22.9], [2.36, 4.14, 23.86], [2.54, 6.97, 25.88], [2.35, 4.15, 26.7], [0.91, 5.88, 28.5], [4.24, 2.74, 47.17], [1.02, 2.74, 46.22], [3.42, 4.11, 46.27], [2.6, 2.74, 45.23], [0.24, 4.12, 45.19], [4.19, 2.74, 44.17], [1.84, 4.12, 44.18], [3.41, 4.12, 42.87], [1.03, 2.74, 42.87], [0.23, 4.12, 41.56], [2.61, 2.74, 41.56], [1.82, 4.12, 40.52], [4.2, 2.74, 40.52], [3.41, 4.12, 39.47], [1.03, 2.74, 39.47], [2.61, 2.74, 38.18], [0.23, 4.12, 38.18], [4.2, 2.74, 36.89], [1.82, 4.12, 36.89], [1.03, 2.74, 35.84], [3.41, 4.12, 35.84], [2.61, 2.74, 34.8], [0.23, 4.12, 34.8], [1.82, 4.12, 33.51], [4.2, 2.74, 33.51], [3.42, 4.12, 32.19], [1.02, 2.74, 32.2], [0.24, 4.12, 31.16], [2.61, 2.74, 31.18], [1.79, 4.09, 30.1], [4.23, 2.72, 30.04], [3.38, 4.13, 29.07], [4.24, 5.49, 47.17], [1.02, 5.49, 46.22], [3.42, 6.87, 46.27], [2.6, 5.49, 45.23], [0.24, 6.87, 45.19], [4.19, 5.49, 44.17], [1.84, 6.87, 44.18], [3.41, 6.87, 42.87], [1.03, 5.49, 42.87], [0.23, 6.87, 41.56], [2.61, 5.49, 41.56], [1.82, 6.87, 40.52], [4.2, 5.49, 40.52], [3.41, 6.87, 39.47], [1.03, 5.49, 39.47], [2.61, 5.49, 38.18], [0.23, 6.87, 38.18], [4.2, 5.49, 36.89], [1.82, 6.87, 36.89], [1.03, 5.49, 35.84], [3.41, 6.87, 35.84], [2.61, 5.49, 34.8], [0.23, 6.87, 34.8], [1.82, 6.87, 33.52], [4.2, 5.49, 33.51], [3.4, 6.86, 32.19], [1.03, 5.49, 32.19], [0.23, 6.87, 31.16], [2.61, 5.49, 31.15], [1.81, 6.83, 30.1], [4.24, 5.52, 30.01], [3.33, 7.04, 28.94], [4.24, -0.01, 47.17], [1.02, -0.01, 46.22], [3.42, 1.36, 46.27], [2.6, 8.24, 45.23], [0.24, 1.37, 45.19], [4.19, -0.01, 44.17], [1.84, 1.37, 44.18], [3.41, 1.36, 42.87], [1.03, 8.24, 42.87], [0.23, 1.37, 41.56], [2.61, 8.24, 41.56], [1.82, 1.37, 40.52], [4.2, 8.24, 40.52], [3.41, 1.37, 39.47], [1.03, -0.01, 39.47], [2.61, 8.24, 38.18], [0.23, 1.37, 38.18], [4.2, 8.24, 36.89], [1.82, 1.37, 36.89], [1.03, 8.24, 35.84], [3.41, 1.37, 35.84], [2.61, -0.01, 34.8], [0.23, 1.37, 34.8], [1.82, 1.36, 33.52], [4.2, -0.01, 33.52], [3.41, 1.36, 32.21], [1.0, -0.01, 32.22], [0.23, 1.35, 31.17], [2.59, 8.24, 31.18], [1.83, 1.39, 30.11], [4.15, -0.01, 30.17], [3.38, 1.23, 28.9]], "largest_force_eV_per_A": 0.028}, "notes_on_the_results": {"warnings": ["r²SCAN all but closes Mg₂Sn's gap, so its edges are less sure.", "The slab of LiCoO₂ carries a field, by which its levels are put 0.40 eV lower at the interface than in its middle. The values are less sure for that.", "LiCoO₂'s bare levels, and so the dipole, are those of its partly filled plane, and may be far from a real surface's. So may the line-up, where the crystals hardly bond.", "In r²SCAN's narrower gaps the two crystals' bands overlap, so charge that passes between them may make the offsets too small.", "The joined cell has rearranged, moving an atom of Mg in Mg₂Sn by 2.0 Å, and another search could end elsewhere."]}, "run_times": ["structure search with the learned potential PET-MAD and D3 (132 atoms): 286 s on 16 vCPUs (AMD EPYC).", "r²SCAN+rVV10 potentials and edges of a bulk crystal in our DFT code, 2 runs (3 to 4 atoms): 4 to 6 s each on 16 vCPUs (AMD EPYC).", "HSE06 band edges of a bulk crystal in our DFT code, 2 runs (3 to 4 atoms): 6 s each on 16 vCPUs (AMD EPYC).", "r²SCAN+rVV10 relaxation of a slab in our DFT code (132 atoms): 2,890 s on 16 vCPUs (Intel Xeon).", "r²SCAN+rVV10 single point of a slab in our DFT code (132 atoms): 2,053 s on 16 vCPUs (Intel Xeon).", "r²SCAN+rVV10 relaxation of a slab in our DFT code, 2 runs (36 to 96 atoms): 34 to 135 s each on 16 vCPUs (Intel Xeon).", "r²SCAN+rVV10 single point of a slab in our DFT code, 2 runs (36 to 96 atoms): 72 to 73 s each on 16 vCPUs (Intel Xeon)."]}